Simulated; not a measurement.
{"formula": "La2MgTe4", "space_group": "I-42d", "property": "surface energy and band edges", "of": {"face": "(0 0 1)", "terminations": ["half a plane of Mg, with 2 Te at 0.56 Å beneath it as cut", "half a plane of Mg, with 2 Te at 0.56 Å beneath it as cut"]}, "method": {"name": "r²SCAN+rVV10 on a slab", "program": "dft"}, "notes": ["The cut leaves half of one plane on each side, and a face that ends in a whole plane can have very different values.", "The cut breaks 9.1 La–Te (3.28 to 3.45 Å) and 2.3 Mg–Te (2.95 Å) bonds per nm², besides 6.9 Mg–Te (3.65 Å) contacts, for the two new faces together.", "The slab's two sides end in the same planes, but their atoms may lie differently, so its energy and stress are their means, and any pair of numbers has one for each.", "The slab is bare and stoichiometric. A learned potential (PET-OMat) chose its cut and starting positions, from which r²SCAN+rVV10 relaxed it, with its middle held.", "The values leave out spin–orbit coupling.", "The remaining notes are on the crystal's structure and ground state.", "The gap in r²SCAN+rVV10 is typically 20 to 30% too narrow, by our tests.", "With spin–orbit coupling a gap in r²SCAN+rVV10 is usually too narrow, so it needn't be nearer the real one than the gap without."], "caution": "Some of these results are doubtful; see the notes after them.", "structure": {"cell": {"a": 9.357, "c": 10.041}, "sites": [["Mg", "4a", 0, 0, 0], ["La", "8d", 0.379, 0.25, 0.125], ["Te", "16e", 0.0692, 0.1986, 0.3058]], "relaxed_in": "r²SCAN+rVV10", "starting_structure": "a guess, made by putting other elements into a known structure and scaling its cell", "slab": {"atoms": 112, "thickness_A": 20.1, "surface_cell": {"a": 9.36, "b": 18.71, "gamma": 90.0}}}, "values": {"mean_surface_energy_J_per_m2": null, "ionisation_energy_eV": null, "electron_affinity_eV": null}, "ground_state": {"method": "r²SCAN+rVV10", "program": "dft", "energy_above_hull_meV_per_atom": 87, "magnetic_order": "none"}, "notes_on_the_results": {"notes": ["More than 3.5 Å below the face, neighbouring atoms move 0.9 Å against each other as the slab relaxes, so it may no longer be a piece of this crystal. So its figures are unreliable, and none is given as a value."], "on_the_method": {"known_error": "None applies, since it gives no value."}}, "run_times": {"this_property": ["The learned potential PET-OMat, first guess at the structure, which DFT may not use (14 atoms): 8 s on 4 vCPUs (AMD EPYC).", "The learned potential PET-OMat, screening and relaxations of candidate slabs, 4 runs (at most 128 atoms): from 1.9 min (1 face) to 12 min (12 faces) on 16 vCPUs (AMD EPYC), summing to 19 min.", "r²SCAN+rVV10 single point, 35 runs: from 11 s (28 atoms, 24 k-points) to 7.0 min (84 atoms, 28 k-points, cell with vacuum) on 16 vCPUs, summing to 67 min.", "r²SCAN+rVV10 single point, 4 runs (14 atoms): from 19 s (42 k-points) to 39 s (45 k-points) on 4 vCPUs, summing to 2.0 min.", "r²SCAN+rVV10 relaxation in a fixed cell, 9 runs (cell with vacuum): from 22 s (28 atoms, 4 k-points, 5 steps) to 8.5 min (112 atoms, 6 k-points, 10 steps) on 16 vCPUs, summing to 19 min.", "r²SCAN+rVV10 single point with band energies, 4 runs (cell with vacuum): from 92 s (42 atoms, 9 k-points, bands at 20 k-points) to 6.1 min (84 atoms, 6 k-points, bands at 17 k-points) on 16 vCPUs (AMD EPYC), summing to 18 min.", "r²SCAN+rVV10 single point with band energies, 2 runs (14 atoms, bands at 1 k-point): 6 s (16 k-points) and 20 s (32 k-points) on 4 vCPUs.", "HSE06 single point with band energies (14 atoms, 32 k-points, bands at 1 k-point): 34 s on 16 vCPUs (AMD EPYC).", "HSE06 single point, 2 runs (56 atoms, 2 k-points, cell with vacuum): 78 s to 3.9 min each on 16 vCPUs.", "Together these used 34 vCPU-hours.", "These runs were for 10 cuts of its faces together."]}}